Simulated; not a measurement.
{"material": "amorphous Si₆₈La₂₆Ti₆ oxynitride with 33% N", "family": "silicate, aluminate and oxynitride glasses", "design": {"Al": 0, "Mg": 0, "Sr": 0, "La": 26, "Y": 0, "Sc": 0, "Ta": 0, "Ti": 6, "nitrogen": 33}, "nominal_atomic_percent": {"Si": 26.1, "La": 9.98, "Ti": 2.3, "O": 41.28, "N": 20.33}, "method": "One small cell of this glass, which a learned potential quenched from the melt. r²SCAN in the DFT code relaxed the atoms without spin, in a cell whose volume the potential had set, and HSE06 was run on the result. A gap lies between a cell's highest filled and lowest empty levels at Γ, so tail and defect states count. The formation energy is from the elements' crystals and O₂ and N₂ molecules, with no correction. The quench is many orders of magnitude faster than any real melt's, and the glass has no hydrogen or pores, so a deposited film may be denser or lighter. This composition may crystallise, unmix or lose nitrogen when it is really melted.", "check_against_measurements": "None of these values has been checked against measurements.", "atoms_in_the_cell": {"La": 8, "N": 16, "O": 32, "Si": 20, "Ti": 2}, "shows_crystalline_order": false, "formation_energy_ev_per_atom": -2.485, "r2scan_gap_ev": 2.523, "hse06_gap_ev": 3.586, "relaxation": {"converged": true, "steps": 14, "energy_change_ev": -0.306, "largest_force_left_ev_per_angstrom": 0.043}, "structure_from_the_learned_potential": {"cubic_cell_side_angstrom": 10.241, "positions_angstrom": {"La": [[3.058, 10.023, 8.291], [9.67, 2.939, 0.678], [7.192, 8.291, 7.739], [5.641, 2.28, 9.772], [0.672, 6.21, 2.744], [10.174, 5.661, 8.32], [5.885, 5.198, 6.417], [0.795, 0.065, 2.706]], "N": [[9.396, 4.177, 3.209], [3.346, 7.669, 9.691], [7.501, 1.035, 5.901], [3.659, 6.478, 4.731], [6.386, 2.629, 7.468], [1.561, 4.492, 4.293], [3.523, 2.339, 8.368], [1.077, 7.548, 4.743], [10.019, 1.961, 5.078], [8.595, 0.719, 3.111], [4.124, 9.218, 3.705], [3.961, 3.994, 5.934], [5.984, 7.513, 2.82], [0.76, 0.55, 7.707], [1.112, 2.522, 2.464], [4.292, 1.105, 5.996]], "O": [[4.922, 6.901, 7.702], [1.101, 3.692, 9.284], [3.311, 5.027, 8.782], [6.968, 2.94, 3.34], [0.953, 6.359, 0.085], [4.895, 9.378, 0.932], [6.697, 7.492, 5.499], [8.721, 5.132, 0.033], [8.736, 9.505, 8.865], [6.593, 7.002, 10.164], [3.382, 0.982, 1.966], [1.064, 8.815, 9.272], [3.323, 3.317, 0.532], [3.694, 6.916, 2.07], [7.949, 3.863, 5.618], [1.449, 8.346, 1.613], [1.777, 2.697, 6.499], [9.324, 2.726, 7.494], [7.007, 5.434, 3.998], [8.8, 7.363, 3.919], [3.922, 3.975, 3.239], [5.85, 0.827, 2.669], [3.116, 8.89, 6.091], [0.14, 0.739, 0.196], [2.276, 6.769, 7.217], [5.687, 0.014, 7.936], [9.367, 7.329, 6.677], [7.501, 1.948, 0.945], [7.621, 5.81, 8.118], [2.157, 0.62, 4.473], [9.509, 9.549, 5.151], [6.135, 4.416, 9.944]], "Si": [[3.457, 10.141, 5.011], [3.507, 6.582, 8.387], [2.467, 7.386, 5.671], [8.789, 0.733, 4.777], [3.411, 2.592, 6.654], [7.915, 4.088, 3.957], [7.886, 2.59, 6.671], [4.378, 7.48, 3.469], [9.755, 7.937, 5.238], [2.722, 3.576, 9.257], [0.401, 1.875, 6.745], [10.211, 10.102, 9.054], [5.918, 1.115, 6.728], [7.241, 5.536, 9.707], [0.439, 3.244, 3.921], [7.135, 7.083, 3.989], [7.285, 1.549, 2.517], [1.758, 7.769, 0.123], [4.579, 10.167, 2.331], [3.22, 4.677, 4.579]], "Ti": [[5.084, 7.538, 0.927], [2.929, 2.785, 2.247]]}}, "structure_relaxed_by_dft": {"cubic_cell_side_angstrom": 10.241, "positions_angstrom": {"La": [[3.066, 10.002, 8.264], [9.721, 2.931, 0.71], [7.233, 8.319, 7.738], [5.66, 2.298, 9.772], [0.685, 6.19, 2.804], [10.184, 5.631, 8.289], [5.904, 5.181, 6.43], [0.789, 0.022, 2.706]], "N": [[9.384, 4.132, 3.202], [3.374, 7.634, 9.738], [7.489, 1.054, 5.896], [3.604, 6.491, 4.711], [6.405, 2.665, 7.471], [1.421, 4.578, 4.521], [3.529, 2.339, 8.351], [1.076, 7.66, 4.747], [10.018, 1.929, 5.075], [8.491, 0.716, 3.089], [4.225, 9.232, 3.677], [3.943, 4.011, 5.937], [5.999, 7.406, 2.815], [0.772, 0.524, 7.729], [1.195, 2.577, 2.547], [4.317, 1.126, 5.983]], "O": [[4.933, 6.877, 7.707], [1.097, 3.656, 9.256], [3.252, 5.031, 8.757], [6.92, 2.959, 3.418], [0.94, 6.359, 0.053], [5.043, 9.322, 0.935], [6.677, 7.551, 5.49], [8.713, 5.041, 10.235], [8.772, 9.472, 8.89], [6.637, 6.972, 10.207], [3.261, 0.782, 1.788], [1.123, 8.831, 9.311], [3.316, 3.299, 0.513], [3.7, 6.951, 2.068], [7.998, 3.857, 5.648], [1.434, 8.309, 1.635], [1.791, 2.628, 6.46], [9.342, 2.667, 7.507], [7.037, 5.436, 4.073], [8.813, 7.354, 3.932], [3.686, 3.954, 3.258], [5.695, 1.042, 2.477], [3.156, 8.927, 6.042], [0.151, 0.71, 0.241], [2.286, 6.845, 7.222], [5.707, 0.037, 7.943], [9.359, 7.355, 6.68], [7.524, 2.093, 0.966], [7.657, 5.849, 8.113], [2.244, 0.657, 4.383], [9.439, 9.558, 5.156], [6.089, 4.455, 9.85]], "Si": [[3.516, 10.167, 4.964], [3.516, 6.584, 8.398], [2.462, 7.436, 5.667], [8.747, 0.742, 4.743], [3.418, 2.586, 6.64], [7.923, 4.079, 3.991], [7.912, 2.574, 6.676], [4.393, 7.466, 3.472], [9.746, 7.969, 5.251], [2.714, 3.564, 9.241], [0.416, 1.826, 6.739], [10.239, 10.079, 9.092], [5.924, 1.143, 6.744], [7.259, 5.518, 9.678], [0.433, 3.273, 3.993], [7.153, 7.08, 4.02], [7.229, 1.629, 2.502], [1.766, 7.748, 0.147], [4.565, 10.155, 2.253], [3.115, 4.688, 4.638]], "Ti": [[5.128, 7.492, 0.941], [2.971, 2.651, 2.205]]}}, "run_times": ["a learned potential's quench at 7 K/ps in LAMMPS, 4 melts to a run, 4 runs (399 to 401 atoms): 4,222 to 4,498 s each on 4 vCPUs (AMD EPYC).", "a learned potential's quench of 6 small cells in LAMMPS (78 atoms): 209 s on 4 vCPUs (AMD EPYC).", "r²SCAN relaxation, 6 runs (78 to 81 atoms): 43 to 143 s each on 16 vCPUs (AMD EPYC, Intel Xeon).", "r²SCAN single point, 6 runs (78 to 81 atoms): 8 to 19 s each on 16 vCPUs (AMD EPYC, Intel Xeon).", "HSE06 single point, 6 runs (78 to 81 atoms): 13 to 33 s each on 16 vCPUs (AMD EPYC, Intel Xeon)."]}